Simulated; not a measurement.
{"material": "Cmcm ZrGe₂(001) on Fddd RuAl₂(111)", "family": "metals on semiconductors and insulators", "design": {"substrate": "RuAl2", "film": "ZrGe2", "fit": 1}, "method": "One abrupt interface between two stoichiometric slabs in vacuum, at 0 K, with the film strained to the substrate. Indices are on the axes of each space group's standard setting. Each crystal was relaxed beforehand in r²SCAN+rVV10 in VASP. The learned potential PET-MAD ranked its faces and endings, and with D3 chose the arrangement, and but for magnetic metals and some other magnets set the film's thinning and inner displacements and each slab's far face, which DFT holds as they are. r²SCAN+rVV10 in our DFT code (PAW, 480 eV, dipole correction) relaxed up to 6 Å on each side of the interface, and the same atoms of each slab alone, for up to three pairs of endings. The values are those of the pair with the highest work of separation less the cost of its two cuts, which is the potential's less what the bare slabs gain in DFT. Band edges are those of the unstrained bulk crystals in HSE06, plus any spin–orbit shift from r²SCAN in VASP, lined up by the atoms' potentials in each slab's middle, and followed to the interface along any field there.", "check_against_measurements": {"summary": "The barriers were compared with published measurements on 249 pairs, whatever face was measured and with a pair's two barriers related by its measured gap, and were 0.45 eV off for electrons and 0.53 for holes (root mean square), with the largest misses on wide gaps. Their differences between two substrates under one metal beat predicting none, though for electrons only narrowly without the gaps of over 5 eV, but those between two metals on one substrate didn't: they were 0.44 eV off against 0.38, though 70% of those measured at 0.2 eV or more had the right sign. The works were compared with those of 62 pairs, mostly from liquid drops on ceramics or glass and then raised by 28% (the median by which the solid metals' calculated surface energies exceed their liquids' measured surface tensions), and were 0.76 J/m² too high on average, most of all on nitrides, SiC and diamond, and their differences were worse than predicting none (1.04 against 0.54 J/m²). The dipole is unchecked. Where two metals' barriers were calculated to differ by 0.65 eV or more, the measured difference was typically a third of that, so a ranking of metals is the calculation's, and may not hold in real contacts. The 25 electron barriers that were calculated at 0.6 eV or less, with 1.5 eV or more for holes, were 0.5 eV too low on average. About a fifth of the library was added after this comparison: most of its magnets, ordered alloys and semimetals, every crystal of over 24 atoms, and those with Pr, Nd or a noble gas. Eleven electron barriers with those metals, seven of them Cr's, were then 0.77 eV off, or 0.43 without Cr on BN, which was 2.2 eV too low. Three more were stopped unfinished.", "properties": {"electron barrier": {"bar": "missed, with an error in a change of substrate of 0.63 eV, against a bar of 0.40 and 1.31 for predicting no change", "least_change_taken_as_resolved": "0.65 eV"}, "hole barrier": {"bar": "missed, with an error in a change of substrate of 0.80 eV, against a bar of 0.40 and 1.71 for predicting no change", "least_change_taken_as_resolved": "0.8 eV"}}, "failed": {"a barrier's change between two metals on one substrate": "an error of 0.44 eV, against a bar of 0.40 and 0.38 for predicting no change", "work of separation": "an error in a change of 1.04 J/m², against a bar of 0.45 and 0.54 for predicting no change"}}, "known_limit": "Against measurements of liquid metals on crystals with a gap, this method's works of separation did worse than predicting no change. They are those of ideal, clean faces, and can be many times the measured ones, above all on diamond, SiC and nitrides.", "warnings": ["Nothing tests how far the two crystals would react in time, or whether this interface could be grown. Other faces, endings or oxygen contents can give very different values."], "caution": "Some of these results are doubtful; see the notes after them.", "substrate": {"formula": "RuAl2", "space_group": "Fddd", "lattice_lengths_A": [4.699, 7.963, 8.772], "face": "(111)", "cells_in_the_ending": 1, "outer_planes_before_relaxing": "Al, RuAl at 1.1 Å, RuAl at 2.3 Å", "on_the_relaxed_bare_face": "each element's outermost atom lies at a depth of 0.0 Å for Al and 1.1 Å for Ru", "hse06_gap_eV": 0.59, "r2scan_rvv10_gap_without_spin_orbit_coupling_eV": 0.18, "spin_orbit_coupling_included": true, "bare_ionisation_energy_eV": 4.06, "bare_electron_affinity_eV": 3.47}, "film": {"formula": "ZrGe2", "space_group": "Cmcm", "lattice_lengths_A": [3.81, 15.131, 3.762], "face": "(001)", "cells_in_the_ending": 1, "outer_planes_before_relaxing": "ZrGe₂, ZrGe₂ at 1.9 Å", "on_the_relaxed_bare_face": "each element's outermost atom lies at a depth of 0.0 Å for Ge and 0.2 Å for Zr", "note": "The lattice lengths are the unstrained crystal's, and the bare levels the strained film's.", "bare_work_function_eV": 4.35}, "fit": "3 cells of ZrGe₂(001) on 4 of RuAl₂(111), with [3-10] along [1-21], in 89.3 Å² and 207 atoms; the film is strained by +5.0% and −1.6% in the plane and −0.9% along its normal", "values": {"electron_barrier_eV": 0.89, "hole_barrier_eV": -0.3, "work_of_separation_J_per_m2": 2.12, "shortest_distance_across_A": 2.38, "interface_dipole_eV": -0.0}, "standard_errors": {"electron_barrier_eV": 0.3, "hole_barrier_eV": 0.3, "interface_dipole_eV": 0.3}, "definitions": {"electron_barrier_eV": "The substrate's conduction edge less the Fermi level.", "hole_barrier_eV": "The Fermi level less the substrate's valence edge.", "work_of_separation_J_per_m2": "The energy to part the interface into two relaxed slabs, with the film still strained.", "shortest_distance_across_A": "The shortest distance between an atom of the substrate and one of the film.", "interface_dipole_eV": "How far joining raises the film's levels against the substrate's, from where a common vacuum level puts them.", "standard_errors": "Rough allowances for tied endings, a field in a slab, charge in r²SCAN's bands or a semimetal's gap on the k-mesh. They aren't statistical, and leave out the method's own error."}, "search": ["the learned potential PET-MAD, with D3's dispersion, relaxed 32 placings, and has a work of separation of 2.35 J/m² for this one", "RuAl₂ ends, before relaxing and in one cell of its face, in Al, RuAl at 1.1 Å, RuAl at 2.3 Å", "ZrGe₂ ends, before relaxing and in one cell of its face, in ZrGe₂, ZrGe₂ at 1.9 Å"], "other_endings": [], "bonding": "shortest distance across 2.38 Å (Ge–Al, the film's atom first); contacts within 1.17 times their covalent radii and 0.7 Å of both atoms' shortest: Ge–Al 12.3 per nm² at 2.38–2.80 Å, Ge–Ru 2.2 per nm² at 2.63–2.95 Å, Zr–Al 6.7 per nm² at 2.72–3.19 Å, Zr–Ru 2.2 per nm² at 3.03–3.34 Å", "structure": {"cell_A": [[8.052, -4.83, 0.0], [2.388, 9.661, 0.0], [0.0, 0.0, 48.0]], "symbols": "Al Al Ru Ru Al Al Al Al Ru Ru Al Al Al Al Ru Ru Al Al Al Al Ru Ru Al Al Al Al Ru Ru Al Al Al Al Ru Ru Al Al Al Al Ru Ru Al Al Al Al Ru Ru Al Al Al Al Ru Ru Al Al Al Al Ru Ru Al Al Al Al Ru Ru Al Al Al Al Ru Ru Al Al Al Al Ru Ru Al Al Al Al Ru Ru Al Al Al Al Ru Ru Al Al Al Al Ru Ru Al Al Al Al Ru Ru Al Al Al Al Ru Ru Al Al Al Al Ru Ru Al Al Al Al Ru Ru Al Al Al Al Ru Ru Al Al Al Al Ru Ru Al Al Al Al Ru Ru Al Al Al Al Ru Ru Al Al Zr Ge Ge Zr Ge Ge Zr Ge Ge Zr Ge Ge Zr Ge Ge Zr Ge Ge Zr Ge Ge Zr Ge Ge Zr Ge Ge Zr Ge Ge Zr Ge Ge Zr Ge Ge Zr Ge Ge Zr Ge Ge Zr Ge Ge Zr Ge Ge Zr Ge Ge Zr Ge Ge Zr Ge Ge Zr Ge Ge Zr Ge Ge", "substrate_atoms": 144, "positions_from_the_learned_potential_A": [[2.68, 2.94, 6.79], [3.99, 0.2, 7.41], [4.96, 2.54, 7.84], [2.68, 4.47, 8.81], [2.66, 1.86, 9.06], [4.95, 3.95, 9.91], [0.37, 1.38, 10.28], [2.67, 3.36, 11.19], [2.62, 0.81, 11.52], [4.93, 2.8, 12.42], [0.25, 0.25, 12.71], [2.57, 2.24, 13.63], [3.79, 4.5, 13.96], [4.91, 1.66, 14.88], [1.43, 3.94, 15.17], [2.54, 1.1, 16.09], [3.68, 3.38, 16.38], [0.18, 0.55, 17.3], [1.4, 2.81, 17.64], [3.71, 4.8, 18.56], [3.66, 2.25, 18.85], [1.35, 4.24, 19.77], [1.29, 1.69, 20.06], [3.61, 3.68, 20.98], [3.64, 1.11, 21.31], [1.33, 3.1, 22.23], [1.27, 0.55, 22.52], [3.58, 2.55, 23.43], [4.71, 4.81, 23.73], [1.28, 1.95, 24.68], [2.44, 4.22, 25.04], [3.55, 1.42, 26.11], [4.69, 3.76, 26.18], [1.26, 0.82, 27.13], [2.24, 3.2, 27.57], [3.48, -0.45, 28.42], [3.88, 7.77, 6.79], [5.19, 5.03, 7.41], [6.15, 7.37, 7.84], [1.48, -0.36, 8.81], [3.85, 6.69, 9.06], [3.76, -0.88, 9.91], [1.56, 6.21, 10.28], [3.87, 8.19, 11.19], [3.82, 5.64, 11.52], [3.74, -2.03, 12.42], [1.45, 5.08, 12.71], [3.76, 7.07, 13.63], [2.6, -0.33, 13.96], [6.1, 6.49, 14.88], [2.62, 8.77, 15.17], [3.74, 5.93, 16.09], [2.49, -1.45, 16.38], [1.37, 5.38, 17.3], [2.6, 7.64, 17.64], [2.52, -0.03, 18.56], [4.85, 7.08, 18.85], [2.54, 9.07, 19.77], [2.49, 6.52, 20.06], [2.41, -1.15, 20.98], [4.83, 5.94, 21.31], [2.52, 7.93, 22.23], [2.47, 5.38, 22.52], [4.77, 7.38, 23.41], [3.53, 0.02, 23.79], [2.34, 6.79, 24.63], [1.24, -0.63, 25.03], [4.67, 6.35, 25.76], [3.55, -1.15, 26.11], [2.44, 5.68, 27.12], [3.34, 7.99, 27.63], [4.92, 5.59, 28.04], [7.31, 2.94, 6.79], [8.62, 0.2, 7.41], [9.58, 2.54, 7.84], [7.3, 4.47, 8.81], [7.28, 1.86, 9.06], [9.58, 3.95, 9.91], [4.99, 1.38, 10.28], [7.29, 3.36, 11.19], [7.25, 0.81, 11.52], [9.55, 2.8, 12.42], [4.88, 0.25, 12.71], [7.19, 2.24, 13.63], [8.41, 4.5, 13.96], [9.53, 1.66, 14.88], [6.05, 3.94, 15.17], [7.17, 1.1, 16.09], [8.31, 3.38, 16.38], [4.8, 0.55, 17.3], [6.03, 2.81, 17.64], [8.34, 4.8, 18.56], [8.28, 2.25, 18.85], [5.97, 4.24, 19.77], [5.92, 1.69, 20.06], [8.23, 3.68, 20.98], [8.26, 1.11, 21.31], [5.95, 3.1, 22.23], [5.89, 0.55, 22.52], [8.19, 2.53, 23.41], [9.35, 4.81, 23.72], [5.78, 1.97, 24.68], [7.05, 4.2, 24.96], [8.14, 1.47, 25.99], [9.35, 3.71, 26.07], [5.87, 0.83, 27.05], [6.85, 3.26, 27.51], [7.87, 0.24, 28.32], [6.11, -1.89, 6.79], [9.81, 5.03, 7.41], [8.39, -2.29, 7.84], [6.11, -0.36, 8.81], [6.09, -2.97, 9.06], [8.38, -0.88, 9.91], [6.19, 6.21, 10.28], [6.1, -1.47, 11.19], [8.44, 5.64, 11.52], [8.36, -2.03, 12.42], [6.07, 5.08, 12.71], [5.99, -2.59, 13.63], [7.22, -0.33, 13.96], [8.34, -3.17, 14.88], [4.85, -0.89, 15.17], [8.36, 5.93, 16.09], [7.11, -1.45, 16.38], [5.99, 5.38, 17.3], [4.83, -2.03, 17.64], [7.14, -0.03, 18.56], [7.09, -2.58, 18.85], [4.78, -0.59, 19.77], [7.11, 6.52, 20.06], [7.03, -1.15, 20.98], [7.07, -3.72, 21.31], [4.75, -1.73, 22.23], [7.09, 5.38, 22.52], [7.04, -2.28, 23.41], [8.16, 0.01, 23.77], [7.05, 6.79, 24.61], [5.88, -0.61, 25.01], [7.03, -3.35, 25.8], [8.15, -1.14, 26.21], [7.11, 5.68, 26.93], [5.78, -1.76, 27.46], [9.31, 5.22, 28.03], [7.23, 5.77, 40.9], [9.27, 0.47, 41.21], [9.81, 4.52, 41.05], [2.59, 7.19, 39.29], [6.28, -2.41, 39.11], [8.08, 3.64, 39.3], [7.26, 5.67, 37.29], [9.19, 0.91, 37.33], [9.83, 4.44, 37.34], [2.59, 7.24, 35.47], [6.28, -2.43, 35.47], [8.07, 3.64, 35.47], [7.26, 5.71, 33.64], [9.22, 0.82, 33.61], [9.83, 4.48, 33.62], [2.62, 7.2, 31.86], [6.22, -2.42, 31.74], [8.0, 3.62, 31.75], [7.19, 5.7, 29.93], [1.69, 6.02, 29.58], [9.84, 4.34, 30.16], [3.75, 4.16, 40.9], [5.79, -1.14, 41.21], [6.33, 2.91, 41.05], [7.16, 0.74, 39.29], [5.19, 5.64, 39.11], [4.6, 2.03, 39.3], [3.78, 4.06, 37.29], [5.71, -0.7, 37.33], [6.35, 2.83, 37.34], [7.16, 0.8, 35.47], [5.19, 5.62, 35.47], [4.59, 2.03, 35.47], [3.73, 4.06, 33.6], [5.74, -0.73, 33.59], [6.3, 2.81, 33.6], [7.22, 0.77, 31.71], [5.21, 5.6, 31.82], [4.57, 2.0, 31.67], [3.78, 4.13, 30.04], [5.78, -0.65, 29.74], [6.34, 2.76, 29.93], [8.32, -2.28, 40.9], [4.7, 6.91, 41.21], [2.85, 1.3, 41.05], [3.68, -0.87, 39.29], [1.71, 4.03, 39.11], [1.12, 0.42, 39.3], [8.35, -2.38, 37.29], [4.62, 7.35, 37.33], [2.87, 1.22, 37.34], [3.68, -0.81, 35.47], [1.71, 4.01, 35.47], [1.11, 0.42, 35.47], [8.32, -2.33, 33.6], [4.69, 7.32, 33.63], [2.85, 1.26, 33.62], [3.7, -0.77, 31.71], [1.62, 4.08, 31.63], [1.16, 0.54, 31.67], [8.16, -2.35, 29.86], [4.69, 7.24, 29.93], [2.64, 1.5, 29.64]], "relaxed_positions_A": [[2.68, 2.94, 6.79], [3.99, 0.2, 7.41], [4.96, 2.54, 7.84], [2.68, 4.47, 8.81], [2.66, 1.86, 9.06], [4.95, 3.95, 9.91], [0.37, 1.38, 10.28], [2.67, 3.36, 11.19], [2.62, 0.81, 11.52], [4.93, 2.8, 12.42], [0.25, 0.25, 12.71], [2.57, 2.24, 13.63], [3.79, 4.5, 13.96], [4.91, 1.66, 14.88], [1.43, 3.94, 15.17], [2.54, 1.1, 16.09], [3.68, 3.38, 16.38], [0.18, 0.55, 17.3], [1.4, 2.81, 17.64], [3.71, 4.8, 18.56], [3.66, 2.25, 18.85], [1.35, 4.24, 19.77], [1.29, 1.69, 20.06], [3.61, 3.68, 20.98], [3.64, 1.11, 21.31], [1.33, 3.1, 22.23], [1.27, 0.55, 22.52], [3.57, 2.56, 23.44], [4.71, 4.81, 23.73], [1.28, 1.98, 24.67], [2.45, 4.24, 25.05], [3.55, 1.42, 26.09], [4.67, 3.75, 26.22], [1.26, 0.83, 27.17], [2.27, 3.2, 27.53], [3.42, -0.53, 28.44], [3.88, 7.77, 6.79], [5.19, 5.03, 7.41], [6.15, 7.37, 7.84], [1.48, -0.36, 8.81], [3.85, 6.69, 9.06], [3.76, -0.88, 9.91], [1.56, 6.21, 10.28], [3.87, 8.19, 11.19], [3.82, 5.64, 11.52], [3.74, -2.03, 12.42], [1.45, 5.08, 12.71], [3.76, 7.07, 13.63], [2.6, -0.33, 13.96], [6.1, 6.49, 14.88], [2.62, 8.77, 15.17], [3.74, 5.93, 16.09], [2.49, -1.45, 16.38], [1.37, 5.38, 17.3], [2.6, 7.64, 17.64], [2.52, -0.03, 18.56], [4.85, 7.08, 18.85], [2.54, 9.07, 19.77], [2.49, 6.52, 20.06], [2.41, -1.15, 20.98], [4.83, 5.94, 21.31], [2.52, 7.93, 22.23], [2.47, 5.38, 22.52], [4.78, 7.38, 23.42], [3.54, 0.03, 23.78], [2.35, 6.81, 24.63], [1.26, -0.61, 25.02], [4.69, 6.36, 25.76], [3.57, -1.14, 26.11], [2.45, 5.69, 27.17], [3.36, 8.0, 27.55], [4.95, 5.58, 28.03], [7.31, 2.94, 6.79], [8.62, 0.2, 7.41], [9.58, 2.54, 7.84], [7.3, 4.47, 8.81], [7.28, 1.86, 9.06], [9.58, 3.95, 9.91], [4.99, 1.38, 10.28], [7.29, 3.36, 11.19], [7.25, 0.81, 11.52], [9.55, 2.8, 12.42], [4.88, 0.25, 12.71], [7.19, 2.24, 13.63], [8.41, 4.5, 13.96], [9.53, 1.66, 14.88], [6.05, 3.94, 15.17], [7.17, 1.1, 16.09], [8.31, 3.38, 16.38], [4.8, 0.55, 17.3], [6.03, 2.81, 17.64], [8.34, 4.8, 18.56], [8.28, 2.25, 18.85], [5.97, 4.24, 19.77], [5.92, 1.69, 20.06], [8.23, 3.68, 20.98], [8.26, 1.11, 21.31], [5.95, 3.1, 22.23], [5.89, 0.55, 22.52], [8.19, 2.54, 23.43], [9.35, 4.82, 23.72], [5.79, 1.98, 24.67], [7.06, 4.2, 24.95], [8.15, 1.47, 25.99], [9.36, 3.72, 26.08], [5.87, 0.9, 27.0], [6.88, 3.28, 27.5], [7.81, 0.24, 28.33], [6.11, -1.89, 6.79], [9.81, 5.03, 7.41], [8.39, -2.29, 7.84], [6.11, -0.36, 8.81], [6.09, -2.97, 9.06], [8.38, -0.88, 9.91], [6.19, 6.21, 10.28], [6.1, -1.47, 11.19], [8.44, 5.64, 11.52], [8.36, -2.03, 12.42], [6.07, 5.08, 12.71], [5.99, -2.59, 13.63], [7.22, -0.33, 13.96], [8.34, -3.17, 14.88], [4.85, -0.89, 15.17], [8.36, 5.93, 16.09], [7.11, -1.45, 16.38], [5.99, 5.38, 17.3], [4.83, -2.03, 17.64], [7.14, -0.03, 18.56], [7.09, -2.58, 18.85], [4.78, -0.59, 19.77], [7.11, 6.52, 20.06], [7.03, -1.15, 20.98], [7.07, -3.72, 21.31], [4.75, -1.73, 22.23], [7.09, 5.38, 22.52], [7.05, -2.27, 23.42], [8.17, 0.01, 23.77], [7.06, 6.8, 24.6], [5.9, -0.61, 25.0], [7.04, -3.34, 25.81], [8.15, -1.13, 26.25], [7.13, 5.71, 26.93], [5.79, -1.72, 27.46], [9.31, 5.18, 28.02], [7.23, 5.81, 40.94], [9.27, 0.5, 41.25], [9.81, 4.55, 41.1], [2.59, 7.22, 39.33], [6.28, -2.38, 39.15], [8.08, 3.67, 39.34], [7.26, 5.7, 37.33], [9.19, 0.94, 37.38], [9.83, 4.47, 37.38], [2.59, 7.27, 35.51], [6.28, -2.4, 35.52], [8.07, 3.67, 35.51], [7.24, 5.75, 33.69], [9.19, 0.87, 33.63], [9.83, 4.52, 33.67], [2.6, 7.25, 31.87], [6.27, -2.44, 31.8], [8.0, 3.67, 31.82], [7.2, 5.76, 29.95], [1.63, 5.99, 29.65], [9.81, 4.43, 30.22], [3.75, 4.19, 40.94], [5.79, -1.11, 41.25], [6.33, 2.94, 41.1], [7.16, 0.78, 39.33], [5.19, 5.67, 39.15], [4.6, 2.06, 39.34], [3.78, 4.09, 37.33], [5.71, -0.67, 37.38], [6.35, 2.86, 37.38], [7.16, 0.83, 35.51], [5.19, 5.65, 35.52], [4.59, 2.06, 35.51], [3.73, 4.11, 33.65], [5.75, -0.7, 33.62], [6.3, 2.84, 33.64], [7.21, 0.82, 31.67], [5.22, 5.64, 31.86], [4.58, 2.03, 31.69], [3.77, 4.17, 30.04], [5.78, -0.82, 29.85], [6.36, 2.89, 29.96], [8.32, -2.25, 40.94], [4.7, 6.94, 41.25], [2.85, 1.33, 41.1], [3.68, -0.83, 39.33], [1.71, 4.06, 39.15], [1.12, 0.45, 39.34], [8.35, -2.35, 37.33], [4.62, 7.38, 37.38], [2.87, 1.25, 37.38], [3.68, -0.78, 35.51], [1.71, 4.04, 35.52], [1.11, 0.45, 35.51], [8.34, -2.29, 33.65], [4.67, 7.36, 33.67], [2.87, 1.27, 33.66], [3.69, -0.79, 31.75], [1.65, 4.09, 31.7], [1.18, 0.56, 31.7], [8.23, -2.32, 29.85], [4.59, 7.22, 29.95], [2.71, 1.49, 29.66]], "largest_force_eV_per_A": 0.039}, "notes_on_the_results": {"warnings": ["Alone, the slab of RuAl₂ has states deep in its gap, as a face that isn't fully reconstructed does. Its bare levels, the dipole and the work may therefore be far from a real surface's, and so may the line-up where the crystals hardly bond.", "The Fermi level has reached r²SCAN's own valence band, whose carriers hold it back, so the barriers are less sure. The edges are read just behind the relaxed atoms.", "A negative barrier's size isn't reliable, since the edges were corrected after the charge had settled, and the k-mesh misses the band's extremum. It means that there is little or no barrier, and that the other is about the gap."]}, "run_times": ["structure search with the learned potential PET-MAD and D3 (207 atoms): 412 s on 16 vCPUs (AMD EPYC).", "r²SCAN+rVV10 potentials and edges of a bulk crystal in our DFT code (6 atoms): 6 s on 16 vCPUs (AMD EPYC).", "HSE06 band edges of a bulk crystal in our DFT code (6 atoms): 12 s on 16 vCPUs (Intel Xeon).", "r²SCAN+rVV10 relaxation of a slab in our DFT code, 3 runs (63 to 207 atoms): 40 to 593 s each on 16 vCPUs (AMD EPYC).", "r²SCAN+rVV10 single point of a slab in our DFT code (207 atoms): 418 s on 60 vCPUs (Intel Xeon).", "r²SCAN+rVV10 single point of a slab in our DFT code, 2 runs (63 to 144 atoms): 89 to 241 s each on 16 vCPUs (AMD EPYC)."]}